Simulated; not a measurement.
{"property": "nucleation of a metal on a surface: a small cluster, flat against heaped", "metal": "Nb", "atoms": 3, "substrate": "graphene", "series": ["Nb clusters on graphene, by the number of atoms", "Clusters of 3 atoms on graphene, by the metal", "Clusters of 3 Nb atoms, by the substrate"], "slab": "It's one free-standing layer. Its cell has 50 atoms.", "method": "Plane-wave PAW DFT, with a dipole correction, a 4×4 k-mesh and 0.05 eV of Gaussian smearing, from which the energies are extrapolated to none. r²SCAN+rVV10 (cutoff 450 eV) chose the structures. PBEsol (420 eV) and rev-vdW-DF2 (420 eV) relaxed those again wherever they give a value, with no wider search. Each of these has its own lattice constant. In the DFT code each final energy had a search for lower electronic states with collinear spins, which doesn't try every magnetic order. There is no spin–orbit, zero-point or thermal term, and no vibrations were calculated. The free atom is in each method's lowest state, which needn't be the real atom's.", "search": "The learned potentials PET-MAD-S v1.6.0 and PET-OMat-S v1.0.0 (with D3) and a third one relaxed 370 random, grown and altered starts, and any that split or came within 4.3 Å of its periodic image was dropped. r²SCAN+rVV10 at 450 eV on a 2×2 k-mesh shifted off Γ began to relax 18 of their low structures, and went on with 6, of which 3 had the full settings. A potential also chose some of the relaxations' steps, but every structure here ends on DFT's own forces (at most 0.06 eV/Å, or 0.08 in the other relaxed methods).", "definitions": "A cluster is heaped if an atom sits on top of others, or stands over 1.2 Å above one and clearly further from the slab, so an upright one counts. Any other is called flat, and can be tilted, puckered or even three-dimensional. Either may be a saddle. One under which a bond of the slab has parted counts apart, as reacted. Reactions, alloying and defects weren't searched for. But for their difference, the energies are of the lower of flat and heaped, and a positive binding is a gain.", "known_errors": "This method missed our own marks against measurements. In r²SCAN+rVV10, dimers' binding on metals had a median error of 47% (0.09 eV; always guessing the measured median gives 34%), too strong in 6 of 14, with the right sign in 10 of 11 changes over 0.1 eV. Lone atoms' binding, nearly all on metals, had a median error of 26% (0.53 eV; always guessing the measured median gives 15%), too strong in 21 of 26, with the right sign in 48 of 62 changes over 0.1 eV. Whether the flat cluster of six is the lower gave the observed wetting in 50 of 59 pairs, and wrongly said 'wets' in 9 and 'does not wet' in 0, while guessing that metals alone are wetted gets 50. No nitride, silica or passivated face was among these. A search of twice the effort from another seed, on 25 random pairs of this sort, ended over 0.1 eV lower for 8 of 129 structures and as much higher for 1 (by at most 1.2 eV, or 11% of that one's binding against free atoms). It found 6 forms that the first hadn't, and missed 3. With a denser mesh (and a metal one layer thicker) or a wider sheet, the binding per atom of 12 clusters of four against free atoms moved by at most 0.09 eV (2%). Heaped less flat moved by at most 0.11 eV (10% of its mean size), but for one case whose new search missed the lowest heap, by 2.0 eV.", "doubts": ["Some of these results are doubtful; see the notes after them."], "energies_eV": {"heaped less flat, for the whole cluster (positive if flat is lower)": {"r²SCAN+rVV10": 1.11, "PBEsol": 1.22, "rev-vdW-DF2": 1.12}, "binding per atom, against lone adatoms": {"r²SCAN+rVV10": 2.18, "PBEsol": 2.48}, "binding of the last atom, against a lone adatom": {"r²SCAN+rVV10": 4.07, "PBEsol": 4.48}, "energy per atom over the bulk metal": {"r²SCAN+rVV10": 3.28, "PBEsol": 3.23, "rev-vdW-DF2": 3.13}, "binding per atom, against free atoms": {"r²SCAN+rVV10": 3.48, "PBEsol": 4.48, "rev-vdW-DF2": 4.21}}, "agreement_on_the_sign": {"heaped less flat, for the whole cluster (positive if flat is lower)": "all 3 methods agree", "binding per atom, against lone adatoms": "all 3 methods agree"}, "structures_in_r²SCAN+rVV10": {"surface_cell_ang": [[12.27, 0.0], [6.14, 10.63]], "flat": {"shape": "planar", "raised_atoms": 0, "distances_between_neighbours_ang": [2.4, 2.4, 2.4], "each_atom's_nearest_in_the_slab_ang": ["C 2.24, C 2.53, C 2.53", "C 2.24, C 2.53, C 2.53", "C 2.24, C 2.53, C 2.53"], "heights_over_the_clean_slab's_highest_atom_but_H_ang": [2.29, 2.29, 2.29], "largest_move_of_a_slab_atom_but_H_ang": 0.18, "bader_charge_e": 1.43, "atoms'_Hirshfeld_moments_muB": [0.3, 0.3, 0.3], "moment_of_the_cell_muB": 1.0, "work_function_eV": 3.63, "binding_within_the_cluster_lifted_off_and_frozen_eV": 7.08, "binding_of_that_frozen_cluster_to_the_slab_eV": 3.37, "distance_to_its_periodic_image_ang": 9.9, "atoms_from_its_middle_ang": ["Nb 1.20 0.69 0.00", "Nb -1.20 0.69 0.00", "Nb 0.00 -1.39 0.00"], "nearest_slab_atoms_ang": ["C 1.24 0.72 -2.24", "C -1.25 0.72 -2.24", "C 0.00 -1.44 -2.24", "C 0.00 1.43 -2.11", "C 1.23 -0.72 -2.11", "C -1.24 -0.72 -2.10", "C 2.47 1.43 -2.28", "C -2.47 1.43 -2.28", "C 0.00 -2.86 -2.28", "C 0.00 2.86 -2.23", "C 2.48 -1.43 -2.23", "C -2.48 -1.43 -2.23", "C 2.46 2.84 -2.29", "C 3.69 0.71 -2.29", "C -2.47 2.84 -2.29", "C 1.23 -3.56 -2.29", "C -3.70 0.71 -2.29", "C -1.23 -3.56 -2.29"]}, "heaped": {"shape": "planar", "raised_atoms": 1, "distances_between_neighbours_ang": [2.33, 2.43, 2.45], "each_atom's_nearest_in_the_slab_ang": ["C 2.47, C 2.47, C 2.53, C 2.53, C 2.62, C 2.62", "C 4.25"], "heights_over_the_clean_slab's_highest_atom_but_H_ang": [2.15, 2.14, 4.29], "largest_move_of_a_slab_atom_but_H_ang": 0.09, "bader_charge_e": 1.05, "atoms'_Hirshfeld_moments_muB": [0.0, 0.3, 1.0], "moment_of_the_cell_muB": 1.2, "work_function_eV": 3.82, "binding_within_the_cluster_lifted_off_and_frozen_eV": 7.11, "binding_of_that_frozen_cluster_to_the_slab_eV": 2.23, "distance_to_its_periodic_image_ang": 9.9, "atoms_from_its_middle_ang": ["Nb -1.16 -0.01 -0.71", "Nb 1.17 -0.01 -0.72", "Nb -0.01 0.01 1.43"], "nearest_slab_atoms_ang": ["C 0.00 0.70 -2.77", "C 0.00 -0.73 -2.77", "C 1.24 1.42 -2.80", "C 1.24 -1.44 -2.80", "C -1.25 1.42 -2.80", "C -1.25 -1.44 -2.80", "C 2.47 0.70 -2.88", "C 2.47 -0.73 -2.88", "C -2.48 0.70 -2.88", "C -2.48 -0.73 -2.88"]}}, "lone_adatom": {"binding_against_the_free_atom_eV": {"r²SCAN+rVV10": 1.3, "PBEsol": 1.99}, "in_r²SCAN+rVV10": {"each_atom's_nearest_in_the_slab_ang": ["C 2.36, C 2.40, C 2.42, C 2.51, C 2.55, C 2.60"], "heights_over_the_clean_slab's_highest_atom_but_H_ang": [2.0], "largest_move_of_a_slab_atom_but_H_ang": 0.03, "bader_charge_e": 0.68, "atoms'_Hirshfeld_moments_muB": [3.5], "moment_of_the_cell_muB": 4.2, "work_function_eV": 3.72}}, "free_atom's_unpaired_electrons": {"r²SCAN+rVV10": 5.0, "PBEsol": 5.0, "rev-vdW-DF2": 5.0}, "bulk_metal_cohesive_energy_eV": {"r²SCAN+rVV10": 6.76, "PBEsol": 7.7, "rev-vdW-DF2": 7.34}, "clean_slab_in_r²SCAN+rVV10": {"work_function_eV": 4.27}, "other_runs": "Those of the lone adatom, the clean slab and the other references are in this pair's record of two atoms, and each smaller cluster's in its own.", "notes_on_the_results": {"doubts": ["The program questioned the state or energy of the free atom in PBEsol (fractionally_occupied_shell) and the free atom in rev-vdW-DF2 (fractionally_occupied_shell)."]}, "run_times": ["relaxations with a learned potential, and not DFT, 4 runs (53 atoms): 1 to 14 s each on one shared H100.", "search for a cluster's structures on the learned potential PET-MAD-S v1.6.0 (53 atoms): 207 s on 8 vCPUs (Intel Xeon).", "search for a cluster's structures on the learned potential PET-OMat-S v1.0.0 (53 atoms): 193 s on 8 vCPUs (AMD EPYC).", "r²SCAN+rVV10 points of a first look at a cluster, in the DFT code, 7 runs (53 atoms): 11 to 22 s each on one H100.", "r²SCAN+rVV10 points of a first look at a cluster (first steps chosen on PET-OMat-S v1.0.0, corrected to them), in the DFT code, 9 runs (53 atoms): 19 to 24 s each on one H100.", "r²SCAN+rVV10 points of a first look at a cluster (first steps chosen on PET-MAD-S v1.6.0, corrected to them), in the DFT code, 2 runs (53 atoms): 18 to 21 s each on one H100.", "r²SCAN+rVV10 points that relax a cluster (first steps chosen on PET-MAD-S v1.6.0, corrected to them), in the DFT code, 2 runs (53 atoms): 17 to 48 s each on one H100.", "r²SCAN+rVV10 points that relax a cluster (first steps chosen on PET-OMat-S v1.0.0, corrected to them), in the DFT code (53 atoms): 18 s on one H100.", "r²SCAN+rVV10 points that relax a cluster, in the DFT code, 3 runs (53 atoms): 17 to 41 s each on one H100.", "r²SCAN+rVV10 points that relax a cluster, with the search for lower states (first steps chosen on PET-MAD-S v1.6.0, corrected to them), in the DFT code (53 atoms): 28 s on one H100.", "r²SCAN+rVV10 points that relax a cluster, with the search for lower states, in the DFT code, 3 runs (53 atoms): 32 to 84 s each on one H100.", "PBEsol points that relax a cluster, with the search for lower states (first steps chosen on PET-MAD-S v1.6.0, corrected to them), in the DFT code (53 atoms): 36 s on one H100.", "rev-vdW-DF2 points that relax a cluster, with the search for lower states (first steps chosen on PET-MAD-S v1.6.0, corrected to them), in the DFT code (53 atoms): 22 s on one H100.", "r²SCAN+rVV10 single points of a cluster lifted off its slab, with the search for lower states, in the DFT code, 2 runs (3 atoms): 11 to 17 s each on one H100.", "PBEsol points that relax a cluster, with the search for lower states, in the DFT code (53 atoms): 23 s on one H100.", "rev-vdW-DF2 points that relax a cluster, with the search for lower states, in the DFT code (53 atoms): 15 s on one H100."]}